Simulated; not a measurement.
{"material": "Fm-3m NbN(100) on P4mm BaTiO₃(100)", "family": "metals on semiconductors and insulators", "design": {"substrate": "BaTiO3", "film": "NbN", "fit": 1}, "method": "One abrupt interface between two stoichiometric slabs in vacuum, at 0 K, with the film strained to the substrate. Indices are on the axes of each space group's standard setting. Each crystal was relaxed beforehand in r²SCAN+rVV10 in VASP. The learned potential PET-MAD ranked its faces and endings, and with D3 chose the arrangement, and but for magnetic metals and some other magnets set the film's thinning and inner displacements and each slab's far face, which DFT holds as they are. r²SCAN+rVV10 in our DFT code (PAW, 480 eV, dipole correction) relaxed up to 6 Å on each side of the interface, and the same atoms of each slab alone, for up to three pairs of endings. The values are those of the pair with the highest work of separation less the cost of its two cuts, which is the potential's less what the bare slabs gain in DFT. Band edges are those of the unstrained bulk crystals in HSE06, plus any spin–orbit shift from r²SCAN in VASP, lined up by the atoms' potentials in each slab's middle, and followed to the interface along any field there.", "check_against_measurements": {"summary": "The barriers were compared with published measurements on 249 pairs, whatever face was measured and with a pair's two barriers related by its measured gap, and were 0.45 eV off for electrons and 0.53 for holes (root mean square), with the largest misses on wide gaps. Their differences between two substrates under one metal beat predicting none, though for electrons only narrowly without the gaps of over 5 eV, but those between two metals on one substrate didn't: they were 0.44 eV off against 0.38, though 70% of those measured at 0.2 eV or more had the right sign. The works were compared with those of 62 pairs, mostly from liquid drops on ceramics or glass and then raised by 28% (the median by which the solid metals' calculated surface energies exceed their liquids' measured surface tensions), and were 0.76 J/m² too high on average, most of all on nitrides, SiC and diamond, and their differences were worse than predicting none (1.04 against 0.54 J/m²). The dipole is unchecked. Where two metals' barriers were calculated to differ by 0.65 eV or more, the measured difference was typically a third of that, so a ranking of metals is the calculation's, and may not hold in real contacts. The 25 electron barriers that were calculated at 0.6 eV or less, with 1.5 eV or more for holes, were 0.5 eV too low on average. About a fifth of the library was added after this comparison: most of its magnets, ordered alloys and semimetals, every crystal of over 24 atoms, and those with Pr, Nd or a noble gas. Eleven electron barriers with those metals, seven of them Cr's, were then 0.77 eV off, or 0.43 without Cr on BN, which was 2.2 eV too low. Three more were stopped unfinished.", "properties": {"electron barrier": {"bar": "missed, with an error in a change of substrate of 0.63 eV, against a bar of 0.40 and 1.31 for predicting no change", "least_change_taken_as_resolved": "0.65 eV"}, "hole barrier": {"bar": "missed, with an error in a change of substrate of 0.80 eV, against a bar of 0.40 and 1.71 for predicting no change", "least_change_taken_as_resolved": "0.8 eV"}}, "failed": {"a barrier's change between two metals on one substrate": "an error of 0.44 eV, against a bar of 0.40 and 0.38 for predicting no change", "work of separation": "an error in a change of 1.04 J/m², against a bar of 0.45 and 0.54 for predicting no change"}}, "known_limit": "Against measurements of liquid metals on crystals with a gap, this method's works of separation did worse than predicting no change. They are those of ideal, clean faces, and can be many times the measured ones, above all on diamond, SiC and nitrides.", "warnings": ["Nothing tests how far the two crystals would react in time, or whether this interface could be grown. Other faces, endings or oxygen contents can give very different values."], "caution": "Some of these results are doubtful; see the notes after them.", "substrate": {"formula": "BaTiO3", "space_group": "P4mm", "lattice_lengths_A": [3.976, 3.976, 4.038], "face": "(100)", "cells_in_the_ending": 1, "outer_planes_before_relaxing": "TiO₂, BaO at 2.0 Å", "on_the_relaxed_bare_face": "each element's outermost atom lies at a depth of 0.0 Å for O, 0.1 Å for Ti and 1.9 Å for Ba", "hse06_gap_eV": 3.28, "r2scan_rvv10_gap_without_spin_orbit_coupling_eV": 2.21, "spin_orbit_coupling_included": true, "bare_ionisation_energy_eV": 7.45, "bare_electron_affinity_eV": 4.17}, "film": {"formula": "NbN", "space_group": "Fm-3m", "lattice_lengths_A": [4.404, 4.404, 4.404], "face": "(100)", "cells_in_the_ending": 1, "outer_planes_before_relaxing": "NbN, NbN at 2.2 Å", "on_the_relaxed_bare_face": "each element's outermost atom lies at a depth of 0.0 Å for N and 0.3 Å for Nb", "note": "The lattice lengths are the unstrained crystal's, and the bare levels the strained film's.", "bare_work_function_eV": 3.01}, "fit": "8 cells of NbN(100) on 5 of BaTiO₃(100), with [010] along [02-1], in 80.3 Å² and 221 atoms; the film is strained by +2.5% and +0.9% in the plane and −0.4% along its normal", "values": {"electron_barrier_eV": 0.05, "hole_barrier_eV": 3.23, "work_of_separation_J_per_m2": 1.79, "shortest_distance_across_A": 2.06, "interface_dipole_eV": -1.21}, "standard_errors": {"electron_barrier_eV": 0.2, "hole_barrier_eV": 0.2, "interface_dipole_eV": 0.2}, "definitions": {"electron_barrier_eV": "The substrate's conduction edge less the Fermi level.", "hole_barrier_eV": "The Fermi level less the substrate's valence edge.", "work_of_separation_J_per_m2": "The energy to part the interface into two relaxed slabs, with the film still strained.", "shortest_distance_across_A": "The shortest distance between an atom of the substrate and one of the film.", "interface_dipole_eV": "How far joining raises the film's levels against the substrate's, from where a common vacuum level puts them.", "standard_errors": "Rough allowances for tied endings, a field in a slab, charge in r²SCAN's bands or a semimetal's gap on the k-mesh. They aren't statistical, and leave out the method's own error."}, "search": ["the learned potential PET-MAD, with D3's dispersion, relaxed 32 placings of 2 pairs of endings, and has a work of separation of 1.75 J/m² for this one", "BaTiO₃ ends, before relaxing and in one cell of its face, in TiO₂, BaO at 2.0 Å", "NbN ends, before relaxing and in one cell of its face, in NbN, NbN at 2.2 Å"], "other_endings": ["in the same DFT with BaTiO₃ ending in BaO, TiO₂ at 2.0 Å, which ranks 1.04 J/m² behind: electron barrier 0.08 eV, hole barrier 3.20 eV, dipole +2.38 eV and work of separation 0.74 J/m², with a bare ionisation energy of 3.83 eV for BaTiO₃ and Nb–O nearest across (its joined cell's furthest atom, of O, moved 0.92 Å; less sure, for charge in r²SCAN's own bands and the start of a reaction or of mixing)"], "bonding": "shortest distance across 2.06 Å (Nb–O, the film's atom first); contacts within 1.17 times their covalent radii and 0.7 Å of both atoms' shortest: Nb–O 10.0 per nm² at 2.06–2.29 Å, N–Ti 3.7 per nm² at 2.13–2.41 Å, Nb–Ti 1.2 per nm² at 2.80 Å", "structure": {"cell_A": [[-7.952, 4.038, 0.0], [-3.976, -8.076, 0.0], [0.0, 0.0, 44.8]], "symbols": "Ba O Ti O O Ba O Ti O O Ba O Ti O O Ba O Ti O O Ba O Ti O O Ba O Ti O O Ba O Ti O O Ba O Ti O O Ba O Ti O O Ba O Ti O O Ba O Ti O O Ba O Ti O O Ba O Ti O O Ba O Ti O O Ba O Ti O O Ba O Ti O O Ba O Ti O O Ba O Ti O O Ba O Ti O O Ba O Ti O O Ba O Ti O O Ba O Ti O O Ba O Ti O O Ba O Ti O O Ba O Ti O O Nb N Nb N Nb N Nb N Nb N Nb N Nb N Nb N Nb N Nb N Nb N Nb N Nb N Nb N Nb N Nb N Nb N Nb N Nb N Nb N Nb N Nb N Nb N Nb N Nb N Nb N Nb N Nb N Nb N Nb N Nb N Nb N Nb N Nb N Nb N Nb N Nb N Nb N Nb N Nb N Nb N Nb N Nb N Nb N Nb N Nb N Nb N Nb N", "substrate_atoms": 125, "positions_from_the_learned_potential_A": [[-7.94, -4.02, 6.86], [-5.97, -2.07, 6.81], [-5.95, -1.96, 8.71], [-5.97, -0.07, 8.72], [-7.96, -2.06, 8.72], [-7.95, -4.02, 10.76], [-5.97, -2.07, 10.75], [-5.96, -1.95, 12.72], [-5.96, -0.08, 12.72], [-7.95, -2.06, 12.72], [-7.95, -4.03, 14.71], [-5.96, -2.06, 14.71], [-5.96, -1.95, 16.7], [-5.96, -0.08, 16.7], [-7.95, -2.06, 16.7], [-7.95, -4.03, 18.69], [-5.96, -2.06, 18.69], [-5.97, -1.97, 20.6], [-5.97, -0.11, 20.7], [-7.98, -2.07, 20.71], [-7.95, -4.01, 22.64], [-6.03, -2.19, 22.69], [-5.52, -2.34, 24.48], [-6.19, -0.77, 25.05], [-8.56, -2.21, 25.03], [-7.94, 0.02, 6.86], [-5.97, 1.97, 6.81], [-5.95, 2.07, 8.71], [-9.94, -4.11, 8.72], [-7.96, 1.98, 8.72], [-7.95, 0.01, 10.76], [-5.97, 1.97, 10.75], [-5.96, 2.09, 12.72], [-9.94, -4.12, 12.72], [-7.95, 1.97, 12.72], [-7.95, 0.01, 14.71], [-5.96, 1.97, 14.71], [-5.96, 2.09, 16.7], [-9.94, -4.12, 16.7], [-7.95, 1.97, 16.7], [-7.95, 0.01, 18.69], [-5.96, 1.97, 18.69], [-6.0, 2.06, 20.63], [-9.93, -4.12, 20.73], [-7.91, 1.97, 20.66], [-7.9, -0.07, 22.87], [-5.92, 1.86, 22.72], [-5.95, 2.42, 24.53], [-10.08, -3.99, 24.19], [-7.79, 1.91, 24.81], [-3.97, -4.02, 6.86], [-2.0, -2.07, 6.81], [-1.97, -1.96, 8.71], [-1.99, -0.07, 8.72], [-3.98, -2.06, 8.72], [-3.97, -4.02, 10.76], [-1.99, -2.07, 10.75], [-1.99, -1.95, 12.72], [-1.99, -0.08, 12.72], [-3.98, -2.06, 12.72], [-3.98, -4.03, 14.71], [-1.99, -2.06, 14.71], [-1.99, -1.95, 16.7], [-1.99, -0.08, 16.7], [-3.98, -2.06, 16.7], [-3.98, -4.03, 18.69], [-1.99, -2.06, 18.69], [-1.96, -1.99, 20.67], [-2.01, -0.07, 20.67], [-3.98, -2.06, 20.72], [-3.95, -4.06, 22.49], [-1.8, -2.05, 22.66], [-1.88, -1.95, 24.7], [-2.43, -0.03, 24.83], [-3.82, -2.05, 24.24], [-3.97, 0.02, 6.86], [-5.97, -6.11, 6.81], [-5.95, -6.0, 8.71], [-5.97, -4.11, 8.72], [-3.98, 1.98, 8.72], [-3.97, 0.01, 10.76], [-5.97, -6.1, 10.75], [-5.96, -5.99, 12.72], [-5.96, -4.12, 12.72], [-3.98, 1.97, 12.72], [-3.98, 0.01, 14.71], [-5.96, -6.1, 14.71], [-5.96, -5.99, 16.7], [-5.96, -4.12, 16.7], [-3.98, 1.97, 16.7], [-3.98, 0.01, 18.69], [-5.96, -6.1, 18.69], [-6.0, -6.02, 20.57], [-5.97, -4.14, 20.66], [-3.96, 1.98, 20.69], [-3.97, 0.01, 22.62], [-6.0, -6.09, 22.82], [-6.0, -6.18, 24.71], [-5.52, -4.23, 24.89], [-8.01, -5.76, 24.87], [-3.97, -8.06, 6.86], [-9.95, -2.07, 6.81], [-9.92, -1.96, 8.71], [-9.94, -0.07, 8.72], [-3.98, -6.1, 8.72], [-3.97, -8.06, 10.76], [-9.94, -2.07, 10.75], [-9.94, -1.95, 12.72], [-9.94, -0.08, 12.72], [-3.98, -6.1, 12.72], [-3.98, -8.06, 14.71], [-9.94, -2.06, 14.71], [-9.94, -1.95, 16.7], [-9.94, -0.08, 16.7], [-3.98, -6.1, 16.7], [-3.98, -8.06, 18.69], [-9.94, -2.06, 18.69], [-9.93, -1.95, 20.6], [-9.92, -0.06, 20.65], [-3.98, -6.1, 20.67], [-0.09, 0.01, 22.54], [-10.06, -1.87, 22.72], [-10.26, -1.9, 24.58], [-2.14, -3.93, 24.81], [-4.13, -6.67, 24.87], [-4.12, -2.31, 37.72], [-5.11, -4.33, 37.99], [-5.12, -4.33, 35.8], [-4.12, -2.31, 35.64], [-4.13, -2.31, 33.48], [-5.12, -4.33, 33.48], [-4.93, -4.27, 31.3], [-4.19, -2.13, 31.33], [-4.11, -2.47, 29.12], [-5.24, -4.42, 29.14], [-5.05, -4.22, 27.03], [-4.18, -2.22, 26.95], [-8.09, -0.29, 37.72], [-9.09, -2.31, 37.99], [-9.09, -2.31, 35.8], [-8.1, -0.29, 35.64], [-8.1, -0.29, 33.48], [-9.1, -2.31, 33.48], [-8.92, -2.24, 31.3], [-8.17, -0.1, 31.36], [-8.08, -0.43, 29.19], [-9.2, -2.38, 29.17], [-8.8, -2.25, 27.07], [-8.15, -0.22, 27.05], [-1.14, -1.3, 37.72], [-2.13, -3.32, 37.99], [-2.13, -3.32, 35.8], [-1.14, -1.3, 35.64], [-1.14, -1.3, 33.48], [-2.14, -3.32, 33.48], [-2.32, -3.38, 31.3], [-1.32, -1.35, 31.28], [-1.03, -1.23, 29.06], [-2.03, -3.25, 29.14], [-2.3, -3.48, 26.96], [-1.31, -1.36, 26.86], [-6.11, -6.35, 37.72], [-3.12, -0.29, 37.99], [-3.13, -0.29, 35.8], [-6.11, -6.34, 35.64], [-6.12, -6.35, 33.48], [-3.13, -0.29, 33.48], [-3.18, -0.11, 31.3], [-5.94, -6.3, 31.3], [-6.25, -6.43, 29.08], [-3.12, -0.45, 29.12], [-3.09, -0.16, 26.98], [-6.03, -6.26, 26.9], [-5.11, 0.72, 37.72], [-6.1, -1.3, 37.99], [-6.11, -1.3, 35.8], [-5.12, 0.72, 35.64], [-5.12, 0.72, 33.48], [-6.12, -1.3, 33.48], [-6.29, -1.36, 31.31], [-5.3, 0.67, 31.36], [-4.96, 0.8, 29.18], [-5.99, -1.21, 29.19], [-6.18, -1.17, 27.07], [-5.16, 0.74, 27.02], [-10.08, -4.33, 37.72], [-7.1, 1.73, 37.99], [-7.11, 1.73, 35.8], [-10.09, -4.32, 35.64], [-10.09, -4.33, 33.48], [-7.11, 1.73, 33.48], [-7.16, 1.94, 31.31], [-9.91, -4.26, 31.32], [-10.23, -4.41, 29.1], [-7.08, 1.59, 29.16], [-7.32, 1.84, 27.0], [-10.03, -4.39, 26.91], [-3.12, -5.34, 37.72], [-4.12, -7.36, 37.99], [-4.12, -7.36, 35.8], [-3.13, -5.33, 35.64], [-3.13, -5.34, 33.48], [-4.13, -7.36, 33.48], [-4.07, -7.54, 31.28], [-3.07, -5.51, 31.3], [-3.15, -5.19, 29.1], [-4.15, -7.22, 29.09], [-4.04, -7.46, 26.98], [-3.02, -5.5, 26.94], [-7.1, -3.32, 37.72], [-8.09, -5.34, 37.99], [-8.1, -5.34, 35.8], [-7.11, -3.32, 35.64], [-7.11, -3.32, 33.48], [-8.1, -5.34, 33.48], [-8.05, -5.52, 31.3], [-7.04, -3.5, 31.36], [-7.09, -3.15, 29.19], [-8.12, -5.18, 29.16], [-8.1, -5.53, 27.03], [-7.0, -3.29, 27.04]], "relaxed_positions_A": [[-7.94, -4.02, 6.86], [-5.97, -2.07, 6.81], [-5.95, -1.96, 8.71], [-5.97, -0.07, 8.72], [-7.96, -2.06, 8.72], [-7.95, -4.02, 10.76], [-5.97, -2.07, 10.75], [-5.96, -1.95, 12.72], [-5.96, -0.08, 12.72], [-7.95, -2.06, 12.72], [-7.95, -4.03, 14.71], [-5.96, -2.06, 14.71], [-5.96, -1.95, 16.7], [-5.96, -0.08, 16.7], [-7.95, -2.06, 16.7], [-7.95, -4.03, 18.69], [-5.96, -2.06, 18.69], [-5.96, -1.97, 20.62], [-5.99, -0.11, 20.71], [-7.99, -2.07, 20.71], [-7.95, -4.02, 22.65], [-6.04, -2.18, 22.72], [-5.55, -2.35, 24.51], [-6.15, -0.76, 25.09], [-8.56, -2.2, 25.06], [-7.94, 0.02, 6.86], [-5.97, 1.97, 6.81], [-5.95, 2.07, 8.71], [-9.94, -4.11, 8.72], [-7.96, 1.98, 8.72], [-7.95, 0.01, 10.76], [-5.97, 1.97, 10.75], [-5.96, 2.09, 12.72], [-9.94, -4.12, 12.72], [-7.95, 1.97, 12.72], [-7.95, 0.01, 14.71], [-5.96, 1.97, 14.71], [-5.96, 2.09, 16.7], [-9.94, -4.12, 16.7], [-7.95, 1.97, 16.7], [-7.95, 0.01, 18.69], [-5.96, 1.97, 18.69], [-5.98, 2.06, 20.63], [-9.94, -4.13, 20.74], [-7.92, 1.97, 20.67], [-7.89, -0.09, 22.9], [-5.92, 1.85, 22.74], [-5.95, 2.39, 24.52], [-10.08, -4.0, 24.24], [-7.75, 1.87, 24.85], [-3.97, -4.02, 6.86], [-2.0, -2.07, 6.81], [-1.97, -1.96, 8.71], [-1.99, -0.07, 8.72], [-3.98, -2.06, 8.72], [-3.97, -4.02, 10.76], [-1.99, -2.07, 10.75], [-1.99, -1.95, 12.72], [-1.99, -0.08, 12.72], [-3.98, -2.06, 12.72], [-3.98, -4.03, 14.71], [-1.99, -2.06, 14.71], [-1.99, -1.95, 16.7], [-1.99, -0.08, 16.7], [-3.98, -2.06, 16.7], [-3.98, -4.03, 18.69], [-1.99, -2.06, 18.69], [-1.94, -1.99, 20.68], [-2.02, -0.07, 20.68], [-3.99, -2.07, 20.74], [-3.94, -4.06, 22.51], [-1.79, -2.04, 22.7], [-1.89, -1.95, 24.68], [-2.46, -0.02, 24.81], [-3.84, -2.07, 24.28], [-3.97, 0.02, 6.86], [-5.97, -6.11, 6.81], [-5.95, -6.0, 8.71], [-5.97, -4.11, 8.72], [-3.98, 1.98, 8.72], [-3.97, 0.01, 10.76], [-5.97, -6.1, 10.75], [-5.96, -5.99, 12.72], [-5.96, -4.12, 12.72], [-3.98, 1.97, 12.72], [-3.98, 0.01, 14.71], [-5.96, -6.1, 14.71], [-5.96, -5.99, 16.7], [-5.96, -4.12, 16.7], [-3.98, 1.97, 16.7], [-3.98, 0.01, 18.69], [-5.96, -6.1, 18.69], [-5.99, -6.02, 20.61], [-5.98, -4.13, 20.67], [-3.98, 1.97, 20.69], [-3.97, -0.01, 22.63], [-6.02, -6.09, 22.81], [-6.02, -6.19, 24.73], [-5.51, -4.24, 24.92], [-8.01, -5.74, 24.9], [-3.97, -8.06, 6.86], [-9.95, -2.07, 6.81], [-9.92, -1.96, 8.71], [-9.94, -0.07, 8.72], [-3.98, -6.1, 8.72], [-3.97, -8.06, 10.76], [-9.94, -2.07, 10.75], [-9.94, -1.95, 12.72], [-9.94, -0.08, 12.72], [-3.98, -6.1, 12.72], [-3.98, -8.06, 14.71], [-9.94, -2.06, 14.71], [-9.94, -1.95, 16.7], [-9.94, -0.08, 16.7], [-3.98, -6.1, 16.7], [-3.98, -8.06, 18.69], [-9.94, -2.06, 18.69], [-9.92, -1.94, 20.63], [-9.93, -0.06, 20.66], [-3.99, -6.1, 20.67], [-0.08, 0.03, 22.55], [-10.05, -1.88, 22.74], [-10.26, -1.9, 24.61], [-2.12, -3.94, 24.81], [-4.15, -6.67, 24.85], [-4.09, -2.3, 37.75], [-5.08, -4.32, 38.02], [-5.09, -4.32, 35.83], [-4.1, -2.3, 35.66], [-4.1, -2.31, 33.51], [-5.09, -4.33, 33.51], [-4.89, -4.26, 31.32], [-4.14, -2.13, 31.36], [-4.09, -2.44, 29.17], [-5.19, -4.4, 29.17], [-4.99, -4.26, 27.06], [-4.11, -2.24, 27.0], [-8.07, -0.28, 37.75], [-9.06, -2.3, 38.02], [-9.07, -2.3, 35.83], [-8.07, -0.28, 35.66], [-8.08, -0.29, 33.51], [-9.07, -2.31, 33.51], [-8.88, -2.27, 31.33], [-8.12, -0.12, 31.4], [-8.04, -0.4, 29.24], [-9.16, -2.38, 29.21], [-8.79, -2.2, 27.11], [-8.12, -0.22, 27.06], [-1.11, -1.29, 37.75], [-2.1, -3.31, 38.02], [-2.11, -3.31, 35.83], [-1.11, -1.29, 35.66], [-1.12, -1.3, 33.51], [-2.11, -3.32, 33.51], [-2.3, -3.37, 31.37], [-1.23, -1.33, 31.3], [-1.0, -1.26, 29.06], [-2.02, -3.26, 29.17], [-2.27, -3.51, 26.98], [-1.26, -1.35, 26.85], [-6.08, -6.34, 37.75], [-3.09, -0.28, 38.02], [-3.1, -0.28, 35.83], [-6.08, -6.34, 35.66], [-6.09, -6.34, 33.51], [-3.11, -0.29, 33.51], [-3.15, -0.1, 31.36], [-5.92, -6.29, 31.29], [-6.21, -6.41, 29.05], [-3.08, -0.42, 29.17], [-2.99, -0.16, 27.02], [-6.04, -6.22, 26.87], [-5.09, 0.72, 37.75], [-6.08, -1.29, 38.02], [-6.08, -1.29, 35.83], [-5.09, 0.73, 35.66], [-5.09, 0.72, 33.51], [-6.09, -1.3, 33.51], [-6.26, -1.38, 31.34], [-5.26, 0.66, 31.41], [-4.92, 0.81, 29.27], [-5.95, -1.21, 29.24], [-6.09, -1.15, 27.12], [-5.09, 0.76, 27.08], [-10.06, -4.32, 37.75], [-7.07, 1.74, 38.02], [-7.08, 1.74, 35.83], [-10.06, -4.32, 35.66], [-10.06, -4.33, 33.51], [-7.08, 1.73, 33.51], [-7.1, 1.95, 31.36], [-9.86, -4.25, 31.37], [-10.23, -4.41, 29.2], [-7.02, 1.59, 29.22], [-7.34, 1.76, 27.08], [-10.09, -4.4, 27.02], [-3.1, -5.33, 37.75], [-4.09, -7.35, 38.02], [-4.1, -7.35, 35.83], [-3.1, -5.33, 35.66], [-3.11, -5.34, 33.51], [-4.1, -7.35, 33.51], [-4.01, -7.51, 31.32], [-3.02, -5.47, 31.3], [-3.11, -5.21, 29.06], [-4.13, -7.23, 29.15], [-4.11, -7.37, 27.03], [-2.98, -5.54, 26.89], [-7.07, -3.31, 37.75], [-8.06, -5.33, 38.02], [-8.07, -5.33, 35.83], [-7.08, -3.31, 35.66], [-7.08, -3.32, 33.51], [-8.08, -5.34, 33.51], [-8.01, -5.52, 31.31], [-7.01, -3.51, 31.4], [-7.06, -3.16, 29.26], [-8.1, -5.17, 29.2], [-8.08, -5.5, 27.07], [-6.98, -3.28, 27.1]], "largest_force_eV_per_A": 0.078}, "notes_on_the_results": {"warnings": ["The Fermi level has reached r²SCAN's own conduction band, whose carriers hold it back, so the barriers are less sure. The edges are read just behind the relaxed atoms.", "The crystals have begun to react or mix, and the values include that. These atoms have lost at least half of their shortest bonds to their own crystal, and are bonded to the other: 1 O of BaTiO₃ (from Ti to Nb)."]}, "run_times": ["structure search with the learned potential PET-MAD and D3 (221 atoms): 574 s on 16 vCPUs (Intel Xeon).", "r²SCAN+rVV10 potentials and edges of a bulk crystal in our DFT code (5 atoms): 7 s on 16 vCPUs (Intel Xeon).", "HSE06 band edges of a bulk crystal in our DFT code (5 atoms): 14 s on 16 vCPUs (Intel Xeon).", "r²SCAN+rVV10 relaxation of a slab in our DFT code, 6 runs (96 to 221 atoms): 80 to 1,887 s each on 16 vCPUs (AMD EPYC, Intel Xeon).", "r²SCAN+rVV10 single point of a slab in our DFT code, 2 runs (221 atoms): 235 to 646 s each on 60 vCPUs (AMD EPYC).", "r²SCAN+rVV10 single point of a slab in our DFT code, 3 runs (96 to 125 atoms): 68 to 164 s each on 16 vCPUs (AMD EPYC)."]}